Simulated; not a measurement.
{"title": "Diffusion of W through TiN, as an interstitial", "series": ["Guests in TiN, between the sites", "W in conducting nitrides, between the sites"], "method": "Plane-wave PAW DFT in our DFT code, in a neutral periodic cell of the ideal crystal, of fixed size, at 0 K, with no zero-point energy or spin–orbit coupling. The learned potential PET-OMat-S 1.0 proposed starting structures, and gives none of the values. r²SCAN relaxed them with quicker settings: a 2×2×2 k-mesh, a smearing of 0.2 eV, coarser grids, larger cores for a host's late metals, and plane waves that fade out around 390 eV. r²SCAN's energies are single points at those structures, on a 6×6×6 mesh (interpolated from a coarser one) with that cutoff at 510 eV and a search for lower electronic and magnetic states, and are extrapolated from a smearing of 0.1 eV to none. PBEsol, RPBE and optB86b-vdW gave single points on the coarse mesh, with spin only where r²SCAN has moments and with those structures stretched to each one's own lattice, and take r²SCAN's correction for the mesh. HSE06 did likewise at r²SCAN's lattice, for r²SCAN's lowest form and highest saddle alone, though a hybrid on so coarse a mesh is unreliable in a conductor.", "search": "The potential found 13 forms and tried 52 paths between them. r²SCAN then made 24 relaxations, screened the saddles that could matter by single points, and made 12 climbing-image elastic bands, from bent starts. No saddle's vibrations were calculated. The search lets the guest push out a host atom that stays near, but adds no other defect to the ideal crystal. This is diffusion through the perfect lattice, while in a real film grain boundaries are often much faster.", "definitions": "The migration barrier is the highest saddle of the lowest path found on which the guest can travel without end, over the defect's lowest form. The highest saddle over the guest's own element is the solution energy plus the barrier. The guest comes from body-centred cubic W. A relaxation volume is by how much the defect would swell a free crystal, and directions are on the conventional cell's three axes.", "known_errors": "Interstitials' barriers in compounds haven't been checked against measurements. In tests, a final mesh 1.6 times as dense moved 9 barriers by 0.01 eV on average (0.4% of their size, and 0.03 eV at most), and 21 vacancies' formation energies by 0.03 eV on average (1.4% of their size, and 0.13 eV at most). Cells of twice the size moved 14 barriers by 0.09 eV on average (3.0% of their size, and 0.39 eV at most), and 12 vacancies' formation energies by 0.07 eV on average (2.3% of their size, and 0.29 eV at most). VASP in our DFT code's place moved 7 barriers by 0.01 eV on average (0.3% of their size, and 0.02 eV at most), and 4 vacancies' formation energies by 0.01 eV on average (0.3% of their size, and 0.02 eV at most). The search can miss a lower path or form. Of 53 routes that a test searched again, twice as hard and with other potentials, 4 ended with a saddle or a resting form over 0.1 eV lower, and 2 with one that much higher, by up to 23% of the barrier. ", "host": {"name": "TiN", "structure": "rock salt", "space_group": "Fm-3m (225)", "r²SCAN lattice constants, Å": [4.232, 4.232, 4.232], "r²SCAN bulk modulus, GPa": 296, "supercell": "128 sites, at least 11.97 Å from their images", "formation energy, eV per atom": {"r²SCAN": -1.95, "PBEsol": -1.93, "RPBE": -1.52, "optB86b-vdW": -1.94}, "r²SCAN mean Bader charges, e": {"Ti": 1.83, "N": -1.83}, "r²SCAN chemical potentials, in eV from the pure elements'": {"Ti-rich (where N vacancies cost nothing)": {"Ti": -0.89, "N": -3.01}, "N-rich (where Ti vacancies cost nothing)": {"Ti": -3.11, "N": -0.8}}}, "values": {"migration barrier, eV": {"r²SCAN": 1.34, "PBEsol": 1.32, "RPBE": 1.24, "optB86b-vdW": 1.3, "HSE06": 1.4}, "solution energy, eV": {"r²SCAN": 11.76, "PBEsol": 11.59, "RPBE": 10.87, "optB86b-vdW": 11.34}, "highest saddle over the guest's own element, eV": {"r²SCAN": 13.1, "PBEsol": 12.9, "RPBE": 12.11, "optB86b-vdW": 12.63}, "directions": "That barrier is for travel in all three dimensions.", "agreement": "r²SCAN, PBEsol, RPBE and optB86b-vdW put the migration barrier from 1.24 to 1.34 eV, a spread of 7% of r²SCAN's value."}, "rates": {"about": "Each is log₁₀ of a rate in s⁻¹, as ν exp(−E/kT) with that functional's energy. ν is 6.7 THz, the frequency in a sine-shaped well of the limiting hop's r²SCAN height, length and mass. That leaves out the entropy and the number of equivalent hops, which can add two or more decades, and an error of 0.1 eV is 0.75 decades at 400 °C.", "one interstitial's passages over the highest saddle": {"100 °C": {"r²SCAN": -5.3, "PBEsol": -5.0, "RPBE": -3.9, "optB86b-vdW": -4.7}, "400 °C": {"r²SCAN": 2.8, "PBEsol": 3.0, "RPBE": 3.5, "optB86b-vdW": 3.1}, "800 °C": {"r²SCAN": 6.5, "PBEsol": 6.6, "RPBE": 7.0, "optB86b-vdW": 6.7}}}, "the lowest form, in r²SCAN": {"form": "The guest lies off the sites, 0.99 Å from the nearest. Empty or shared site: Ti (1.0 Å from the guest). An atom of Ti (2.2 Å from the guest) lies off the sites, 1.91 Å from an atom of N.", "guest's nearest atoms' distances, Å": {"N": [1.94, 1.94, 1.94], "Ti": [2.16, 2.49, 2.49, 2.49]}, "guest's Bader charge, e": 0.81, "guest's Bader volume, Å³": 13.0, "guest's moment, μB": 0.0, "relaxation volume, Å³": 26.7, "atoms around the guest (x y z from it, Å)": "N -1.77 0.56 0.56; N 0.56 -1.77 0.56; N 0.56 0.56 -1.77; Ti 1.25 1.25 1.25; Ti -1.70 -1.70 0.61; Ti -1.70 0.61 -1.70; Ti 0.61 -1.70 -1.71; N -1.59 -1.59 -1.59; N 0.63 0.63 2.94; N 0.63 2.94 0.63; N 2.94 0.63 0.63; Ti -1.51 0.57 2.68; Ti 0.57 -1.52 2.68; Ti -1.51 2.68 0.57; Ti 0.57 2.68 -1.52; Ti 2.68 -1.52 0.57; Ti 2.68 0.57 -1.52; N -1.55 -1.55 2.69; N -1.55 2.69 -1.55; N 2.69 -1.55 -1.55"}, "the highest saddle, in r²SCAN": {"on a hop in which": "the guest moves 0.86 Å", "guest's nearest atoms' distances, Å": {"N": [1.83, 2.06, 2.07, 2.17], "Ti": [2.23, 2.31, 2.32]}, "guest's Bader charge, e": 1.05, "guest's Bader volume, Å³": 11.8, "guest's moment, μB": 0.0, "relaxation volume, Å³": 28.1, "atoms around the guest (x y z from it, Å)": "N -0.92 1.26 0.96; N 1.50 -1.26 0.65; N -0.66 -1.25 -1.51; N 1.41 0.85 -1.41; Ti -1.03 -1.70 1.02; Ti 1.80 1.15 0.89; Ti -0.90 1.13 -1.81; Ti 1.57 -1.34 -1.58; Ti -2.87 0.88 0.68; Ti -0.69 0.87 2.89; N -0.73 -1.27 2.90; N -2.91 -1.27 0.72; Ti -0.73 3.17 0.70; N 1.46 0.92 2.85; N -2.86 0.92 -1.46; Ti 1.43 -1.22 2.80; Ti -2.80 -1.22 -1.44; N -0.71 3.07 -1.44; N 1.43 3.08 0.70"}, "path": {"about": "Energies here are r²SCAN's with the quicker settings, over form A, which is the lowest with the final ones. These hops can be repeated without end, and each round advances the guest by 1.5 Å along [1 1 0] on average.", "forms": {"A": {"energy, eV": 0.0, "form": "The guest lies off the sites, 0.99 Å from the nearest. Empty or shared site: Ti (1.0 Å from the guest). An atom of Ti (2.2 Å from the guest) lies off the sites, 1.91 Å from an atom of N."}, "B": {"energy, eV": 1.2, "form": "The guest lies off the sites, 1.21 Å from the nearest."}, "C": {"energy, eV": 0.66, "form": "The guest is on a site of Ti, 0.19 Å from its centre. Empty or shared site: Ti (2.8 Å from the guest). An atom of Ti (2.9 Å from the guest) lies off the sites, 1.91 Å from an atom of N. An atom of Ti (2.9 Å from the guest) lies off the sites, 1.91 Å from an atom of N."}}, "hops": [{"from": "A", "to": "B", "in which": "the guest moves 0.86 Å", "top, eV": 1.26}, {"from": "B", "to": "A", "in which": "the guest moves 0.86 Å", "top, eV": 1.26}, {"from": "A", "to": "C", "in which": "an atom of Ti moves 2.16 Å, the guest moves 1.15 Å and an atom of Ti moves 1.0 Å", "top, eV": 0.95}, {"from": "C", "to": "A", "in which": "an atom of Ti moves 2.16 Å, the guest moves 1.15 Å and an atom of Ti moves 1.0 Å", "top, eV": 0.95}]}, "run_times": ["r²SCAN relaxation of the perfect supercell, in our DFT code (128 atoms): 56 s on 16 vCPUs (AMD EPYC).", "r²SCAN single points at the full cutoff, on the fine mesh with a search for lower electronic states, and on the coarse mesh, in our DFT code, 3 runs (128 to 129 atoms): 323 to 456 s each on 32 vCPUs (AMD EPYC).", "single points in PBEsol, RPBE, optB86b-vdW, in our DFT code, 2 runs (128 to 129 atoms): 128 to 266 s each on 8 vCPUs (AMD EPYC).", "relaxations of a reference crystal or molecule in each functional, in our DFT code, 8 runs (1 to 2 atoms): 6 to 13 s each on 8 vCPUs (AMD EPYC).", "a search for forms and paths with the learned potential PET-OMat-S 1.0, which only proposes structures (129 atoms): 1,543 s on 8 vCPUs (AMD EPYC).", "a stretch of the search for the lowest path, which is many r²SCAN relaxations and elastic bands, in our DFT code, 3 runs (129 atoms): 1,346 to 3,011 s each on 16 vCPUs (AMD EPYC).", "single points in HSE06, in our DFT code (129 atoms): 57 s on one H200."]}